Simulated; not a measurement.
{"series": "Guests on sites of Zr at the coherent twin boundary through the cations on (1 1 1) in rock-salt ZrN", "what_changes": "the guest", "about": "These values are gathered from the members' own records, and the series may have further members that aren't given here. A pair of members is compared in the methods that have both. The methods disagree on it if two put it in opposite orders, each by more than any stated margin, and it's otherwise too close to tell if one is within that margin. Signs are counted likewise. A percentage is null where the mean size is within the margin. Agreement between methods doesn't show that they're right.", "quantities": [{"quantity": "the segregation energy on the site nearest the fault's middle, in eV", "methods_and_checks": ["Each energy is against a site far from the fault, and is negative where the fault binds the guest. r²SCAN relaxed a member in the DFT code, with plane waves and PAW, and any other functional is a single point on that structure, scaled to its own volume but for HSE06 and TASK. These segregation energies haven't been checked against measurements."], "members": [{"member": "a vacancy of Zr", "note": "The two farthest sites differ by 0.103 eV, or 10% of the largest energy near the fault, so the reference is that uncertain.", "r2SCAN": 1.006, "PBEsol": 0.715, "RPBE": 0.776}, {"member": "Mg on a site of Zr", "note": "The two farthest sites differ by 0.032 eV, or 3% of the largest energy near the fault, so the reference is that uncertain.", "r2SCAN": 1.053, "PBEsol": 0.813, "RPBE": 0.829}, {"member": "Al on a site of Zr", "r2SCAN": 1.572, "PBEsol": 1.313, "RPBE": 1.301}, {"member": "Si on a site of Zr", "note": "The two farthest sites differ by 0.037 eV, or 8% of the largest energy near the fault, so the reference is that uncertain. The guest lies 0.39 Å off its site at the reference, and not every direction was tried at each site. ", "r2SCAN": 0.487, "PBEsol": 0.746, "RPBE": 0.393}, {"member": "Sc on a site of Zr", "r2SCAN": 0.472, "PBEsol": 0.376, "RPBE": 0.374}, {"member": "Ti on a site of Zr", "r2SCAN": 0.317, "PBEsol": 0.251, "RPBE": 0.243}, {"member": "V on a site of Zr", "note": "In PBEsol the largest moments at the main sites are 1.29, 0 and 1.45 μB, unlike r²SCAN's, so its energies are of another magnetic state. In RPBE the largest moments at the main sites are 1.69, 0 and 1.77 μB, unlike r²SCAN's, so its energies are of another magnetic state.", "r2SCAN": 0.878, "PBEsol": 0.309, "RPBE": 0.467}, {"member": "Cr on a site of Zr", "r2SCAN": 0.498, "PBEsol": 0.369, "RPBE": 0.285}, {"member": "Mn on a site of Zr", "note": "The two farthest sites differ by 0.037 eV, or 7% of the largest energy near the fault, so the reference is that uncertain.", "r2SCAN": 0.557, "PBEsol": 0.318, "RPBE": 0.34}, {"member": "Fe on a site of Zr", "note": "The two farthest sites differ by 0.057 eV, or 11% of the largest energy near the fault, so the reference is that uncertain.", "r2SCAN": 0.509, "PBEsol": 0.377, "RPBE": 0.38}, {"member": "Co on a site of Zr", "note": "The two farthest sites differ by 0.054 eV, or 7% of the largest energy near the fault, so the reference is that uncertain. In PBEsol the largest moments at the main sites are 1.94, 0 and 1.93 μB, unlike r²SCAN's, so its energies are of another magnetic state.", "r2SCAN": 0.828, "PBEsol": -0.126, "RPBE": 0.142}, {"member": "Ni on a site of Zr", "note": "The two farthest sites differ by 0.150 eV, or 25% of the largest energy near the fault, so the reference is that uncertain. The guest lies 0.82 Å off its site at the reference, and not every direction was tried at each site. ", "r2SCAN": 0.59, "PBEsol": 0.294, "RPBE": 0.361}, {"member": "Cu on a site of Zr", "note": "The two farthest sites differ by 0.063 eV, or 8% of the largest energy near the fault, so the reference is that uncertain. The guest lies 0.5 Å off its site at the reference, and not every direction was tried at each site. ", "r2SCAN": 0.766, "PBEsol": 0.493, "RPBE": 0.524}, {"member": "Ga on a site of Zr", "r2SCAN": 0.942, "PBEsol": 0.899, "RPBE": 0.607}, {"member": "Ge on a site of Zr", "note": "The two farthest sites differ by 0.038 eV, or 36% of the largest energy near the fault, so the reference is that uncertain.", "r2SCAN": -0.016, "PBEsol": 0.227, "RPBE": 0.075}, {"member": "Nb on a site of Zr", "note": "The two farthest sites differ by 0.047 eV, or 52% of the largest energy near the fault, so the reference is that uncertain.", "r2SCAN": -0.041, "PBEsol": -0.081, "RPBE": -0.049}, {"member": "Mo on a site of Zr", "note": "The two farthest sites differ by 0.078 eV, or 22% of the largest energy near the fault, so the reference is that uncertain.", "r2SCAN": 0.359, "PBEsol": 0.143, "RPBE": 0.239}, {"member": "Ru on a site of Zr", "note": "The two farthest sites differ by 0.233 eV, or 71% of the largest energy near the fault, so the reference is that uncertain. The guest lies 0.75 Å off its site at the reference, and not every direction was tried at each site. ", "r2SCAN": -0.329, "PBEsol": -0.553, "RPBE": -0.435}, {"member": "Pd on a site of Zr", "note": "The two farthest sites differ by 0.202 eV, or 71% of the largest energy near the fault, so the reference is that uncertain. The guest lies 0.59 Å off its site at the reference, and not every direction was tried at each site. ", "r2SCAN": 0.286, "PBEsol": -0.01, "RPBE": 0.085}, {"member": "Hf on a site of Zr", "r2SCAN": 0.115, "PBEsol": 0.076, "RPBE": 0.084}, {"member": "Ta on a site of Zr", "r2SCAN": -0.12, "PBEsol": -0.115, "RPBE": -0.109}, {"member": "W on a site of Zr", "note": "The two farthest sites differ by 0.071 eV, or 139% of the largest energy near the fault, so the reference is that uncertain.", "r2SCAN": 0.039, "PBEsol": -0.091, "RPBE": -0.027}, {"member": "Pt on a site of Zr", "note": "The two farthest sites differ by 0.108 eV, or 51% of the largest energy near the fault, so the reference is that uncertain. The guest lies 0.8 Å off its site at the reference, and not every direction was tried at each site. ", "r2SCAN": 0.155, "PBEsol": -0.203, "RPBE": -0.033}], "agreement": {"margin": 0.01, "all methods": {"on_each_member's_sign": {"agree": 18, "disagree": 4, "too_close_to_tell": 1}, "on_each_pair's_order": {"agree": 202, "disagree": 47, "too_close_to_tell": 4}}, "PBEsol against r2SCAN": {"on_each_member's_sign": {"agree": 18, "disagree": 4, "too_close_to_tell": 1}, "on_each_pair's_order": {"agree": 202, "disagree": 46, "too_close_to_tell": 5}, "mean_difference": -0.191, "mean_absolute_difference_as_percent_of_the_mean_size": 45.2, "mean_absolute_difference_in_changes_between_members_as_percent_of_their_mean_size": 49.7}, "RPBE against r2SCAN": {"on_each_member's_sign": {"agree": 20, "disagree": 3}, "on_each_pair's_order": {"agree": 225, "disagree": 22, "too_close_to_tell": 6}, "mean_difference": -0.177, "mean_absolute_difference_as_percent_of_the_mean_size": 35.8, "mean_absolute_difference_in_changes_between_members_as_percent_of_their_mean_size": 33.1}}}, {"quantity": "the segregation energy on the next site, 2.7 Å from the fault's middle, in eV", "methods_and_checks": ["Each energy is against a site far from the fault, and is negative where the fault binds the guest. r²SCAN relaxed a member in the DFT code, with plane waves and PAW, and any other functional is a single point on that structure, scaled to its own volume but for HSE06 and TASK. These segregation energies haven't been checked against measurements."], "members": [{"member": "a vacancy of Zr", "note": "The two farthest sites differ by 0.103 eV, or 10% of the largest energy near the fault, so the reference is that uncertain.", "r2SCAN": 0.249, "PBEsol": 0.157, "RPBE": 0.179}, {"member": "Mg on a site of Zr", "note": "The two farthest sites differ by 0.032 eV, or 3% of the largest energy near the fault, so the reference is that uncertain.", "r2SCAN": -0.049, "PBEsol": -0.051, "RPBE": -0.046}, {"member": "Al on a site of Zr", "r2SCAN": -0.135, "PBEsol": -0.11, "RPBE": -0.112}, {"member": "Si on a site of Zr", "note": "The two farthest sites differ by 0.037 eV, or 8% of the largest energy near the fault, so the reference is that uncertain. The guest lies 0.39 Å off its site at the reference, and not every direction was tried at each site. ", "r2SCAN": -0.18, "PBEsol": -0.152, "RPBE": -0.15}, {"member": "Sc on a site of Zr", "r2SCAN": -0.045, "PBEsol": -0.036, "RPBE": -0.037}, {"member": "Ti on a site of Zr", "r2SCAN": 0.05, "PBEsol": 0.038, "RPBE": 0.044}, {"member": "V on a site of Zr", "note": "In PBEsol the largest moments at the main sites are 1.29, 0 and 1.45 μB, unlike r²SCAN's, so its energies are of another magnetic state. In RPBE the largest moments at the main sites are 1.69, 0 and 1.77 μB, unlike r²SCAN's, so its energies are of another magnetic state.", "r2SCAN": 0.018, "PBEsol": 0.042, "RPBE": 0.027}, {"member": "Cr on a site of Zr", "r2SCAN": -0.07, "PBEsol": -0.021, "RPBE": -0.034}, {"member": "Mn on a site of Zr", "note": "The two farthest sites differ by 0.037 eV, or 7% of the largest energy near the fault, so the reference is that uncertain.", "r2SCAN": -0.02, "PBEsol": -0.008, "RPBE": -0.008}, {"member": "Fe on a site of Zr", "note": "The two farthest sites differ by 0.057 eV, or 11% of the largest energy near the fault, so the reference is that uncertain.", "r2SCAN": 0.077, "PBEsol": 0.035, "RPBE": 0.05}, {"member": "Co on a site of Zr", "note": "The two farthest sites differ by 0.054 eV, or 7% of the largest energy near the fault, so the reference is that uncertain. In PBEsol the largest moments at the main sites are 1.94, 0 and 1.93 μB, unlike r²SCAN's, so its energies are of another magnetic state.", "r2SCAN": 0.07, "PBEsol": 0.007, "RPBE": 0.032}, {"member": "Ni on a site of Zr", "note": "The two farthest sites differ by 0.150 eV, or 25% of the largest energy near the fault, so the reference is that uncertain. The guest lies 0.82 Å off its site at the reference, and not every direction was tried at each site. ", "r2SCAN": 0.18, "PBEsol": 0.125, "RPBE": 0.134}, {"member": "Cu on a site of Zr", "note": "The two farthest sites differ by 0.063 eV, or 8% of the largest energy near the fault, so the reference is that uncertain. The guest lies 0.5 Å off its site at the reference, and not every direction was tried at each site. ", "r2SCAN": 0.075, "PBEsol": 0.043, "RPBE": 0.053}, {"member": "Ga on a site of Zr", "r2SCAN": -0.094, "PBEsol": -0.076, "RPBE": -0.065}, {"member": "Ge on a site of Zr", "note": "The two farthest sites differ by 0.038 eV, or 36% of the largest energy near the fault, so the reference is that uncertain.", "r2SCAN": -0.105, "PBEsol": -0.064, "RPBE": -0.073}, {"member": "Nb on a site of Zr", "note": "The two farthest sites differ by 0.047 eV, or 52% of the largest energy near the fault, so the reference is that uncertain.", "r2SCAN": 0.09, "PBEsol": 0.103, "RPBE": 0.091}, {"member": "Mo on a site of Zr", "note": "The two farthest sites differ by 0.078 eV, or 22% of the largest energy near the fault, so the reference is that uncertain.", "r2SCAN": 0.027, "PBEsol": 0.06, "RPBE": 0.041}, {"member": "Ru on a site of Zr", "note": "The two farthest sites differ by 0.233 eV, or 71% of the largest energy near the fault, so the reference is that uncertain. The guest lies 0.75 Å off its site at the reference, and not every direction was tried at each site. ", "r2SCAN": 0.259, "PBEsol": -0.018, "RPBE": 0.329}, {"member": "Pd on a site of Zr", "note": "The two farthest sites differ by 0.202 eV, or 71% of the largest energy near the fault, so the reference is that uncertain. The guest lies 0.59 Å off its site at the reference, and not every direction was tried at each site. ", "r2SCAN": 0.211, "PBEsol": 0.134, "RPBE": 0.149}, {"member": "Hf on a site of Zr", "r2SCAN": -0.064, "PBEsol": -0.045, "RPBE": -0.053}, {"member": "Ta on a site of Zr", "r2SCAN": 0.022, "PBEsol": 0.037, "RPBE": 0.027}, {"member": "W on a site of Zr", "note": "The two farthest sites differ by 0.071 eV, or 139% of the largest energy near the fault, so the reference is that uncertain.", "r2SCAN": -0.051, "PBEsol": 0.03, "RPBE": -0.009}, {"member": "Pt on a site of Zr", "note": "The two farthest sites differ by 0.108 eV, or 51% of the largest energy near the fault, so the reference is that uncertain. The guest lies 0.8 Å off its site at the reference, and not every direction was tried at each site. ", "r2SCAN": 0.212, "PBEsol": 0.134, "RPBE": 0.151}], "agreement": {"margin": 0.01, "all methods": {"on_each_member's_sign": {"agree": 19, "disagree": 2, "too_close_to_tell": 2}, "on_each_pair's_order": {"agree": 200, "disagree": 25, "too_close_to_tell": 28}}, "PBEsol against r2SCAN": {"on_each_member's_sign": {"agree": 19, "disagree": 2, "too_close_to_tell": 2}, "on_each_pair's_order": {"agree": 200, "disagree": 24, "too_close_to_tell": 29}, "mean_difference": -0.0158, "mean_absolute_difference_as_percent_of_the_mean_size": 46.6, "mean_absolute_difference_in_changes_between_members_as_percent_of_their_mean_size": 49.7}, "RPBE against r2SCAN": {"on_each_member's_sign": {"agree": 21, "disagree": 0, "too_close_to_tell": 2}, "on_each_pair's_order": {"agree": 228, "disagree": 2, "too_close_to_tell": 23}, "mean_difference": -0.000304, "mean_absolute_difference_as_percent_of_the_mean_size": 27.9, "mean_absolute_difference_in_changes_between_members_as_percent_of_their_mean_size": 28.7}}}]}